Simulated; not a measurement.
{"series": "Adsorption of F on F-ended (0001) faces of semiconductors", "what_changes": "the compound", "about": "These values are gathered from the members' own records, and the series may have further members that aren't given here. A pair of members is compared in the methods that have both. The methods disagree on it if two put it in opposite orders, each by more than any stated margin, and it's otherwise too close to tell if one is within that margin. Signs are counted likewise. A percentage is null where the mean size is within the margin. Agreement between methods doesn't show that they're right.", "quantities": [{"quantity": "adsorption energy, in eV", "methods_and_checks": ["Plane-wave PAW DFT, with one adsorbate in a periodic slab's cell. A learned potential proposed the poses, r²SCAN+rVV10 relaxed the best, and the other functionals took its lowest structure, which they relaxed again on metals and left as it was elsewhere, so another form may be lower in them. Each value is for the lowest structure found in which the adsorbate stays whole, counted from the clean slab and the free adsorbate, and is negative for binding. A member that reacted in every start, or in effect in its lowest structure, is missing. Reactions weren't searched for and no barrier was calculated, so a member with no remark on a lower product may be only metastable too. Members can also differ in their cell, as each one's coverage shows, and unlike surfaces in their slab's thickness and in how fully they're ended."], "members": [{"member": "AlN(0001), with three F for every four top Al atoms", "note": "1.0 per nm²; F bonded to the surface's Al at 1.95 Å, with 1 Al–N and 3 Al–F bonds of the slab opened; its class is unchecked against measurements", "r²SCAN+rVV10": -3.07, "rev-vdW-DF2": -3.06, "RPBE-D3": -2.66, "HSE06-D3": -2.61, "ωB97M-V": -2.75}, {"member": "GaN(0001), with three F for every four top Ga atoms", "note": "1.0 per nm²; F bonded to the surface's Ga at 2.01 Å, with 1 Ga–F bond of the slab opened; this state may have a partly filled band, so its energy may depend more than usual on the coverage; its class is unchecked against measurements; its own record has a doubt", "r²SCAN+rVV10": -2.89, "rev-vdW-DF2": -3.09, "RPBE-D3": -2.52, "HSE06-D3": -1.77}, {"member": "fluorinated wurtzite ZnO(0001), with 5.6 bridging F per nm²", "note": "0.9 per nm²; F bonded to the surface's Zn at 2.10 Å; on a denser k-mesh than usual; this state may have a partly filled band, so its energy may depend more than usual on the coverage; its class is unchecked against measurements; its own record has a doubt", "r²SCAN+rVV10": -2.77, "rev-vdW-DF2": -2.98, "RPBE-D3": -2.68}], "agreement": {"margin": 0.05, "all methods": {"on_each_member's_sign": {"agree": 3, "disagree": 0}, "on_each_pair's_order": {"agree": 0, "disagree": 1, "too_close_to_tell": 2}}, "rev-vdW-DF2 against r²SCAN+rVV10": {"on_each_member's_sign": {"agree": 3, "disagree": 0}, "on_each_pair's_order": {"agree": 2, "disagree": 0, "too_close_to_tell": 1}, "mean_difference": -0.133, "mean_absolute_difference_as_percent_of_the_mean_size": 4.8, "mean_absolute_difference_in_changes_between_members_as_percent_of_their_mean_size": 73.3}, "RPBE-D3 against r²SCAN+rVV10": {"on_each_member's_sign": {"agree": 3, "disagree": 0}, "on_each_pair's_order": {"agree": 1, "disagree": 1, "too_close_to_tell": 1}, "mean_difference": 0.29, "mean_absolute_difference_as_percent_of_the_mean_size": 10.0, "mean_absolute_difference_in_changes_between_members_as_percent_of_their_mean_size": 106.7}, "HSE06-D3 against r²SCAN+rVV10": {"on_each_member's_sign": {"agree": 2, "disagree": 0}, "on_each_pair's_order": {"agree": 1, "disagree": 0}, "mean_difference": 0.79, "mean_absolute_difference_as_percent_of_the_mean_size": 26.5, "mean_absolute_difference_in_changes_between_members_as_percent_of_their_mean_size": 366.7}}}]}